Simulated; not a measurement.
{"film": "amorphous In–Ga–Zn oxide (In:Ga:Zn = 1:3:2)", "defect": "one added O", "series": "Added O atoms in amorphous In–Ga–Zn oxide (In:Ga:Zn = 1:3:2), from site to site", "method": "Plane-wave PAW DFT in our DFT code, at the one k-point (¼, ¼, ¼) and at the film's own fixed lattice. r²SCAN found the structures, with the middle of a smooth cutoff at 330 eV in the searches and then at 540 eV. HSE06, DD-PBE0 and HISS are single points at those structures, at 510 eV. DD-PBE0 has 1/ε∞ = 0.294 of exact exchange, by the film's calculated ε∞, and HISS is a double range-separated hybrid. An even number of electrons was relaxed without spin, and then tested for a lower magnetic state in r²SCAN, but in the hybrids only at a peroxide's saddles with a narrow gap. \"HSE06, relaxed\" is no single point, but has each structure converged again in HSE06. At each charge DFT relaxed starting structures about the site. Where a first round of those gave a form of the wanted sort, with an even number of electrons, a learned potential proposed more. The lowest form of that sort was taken, which needn't be the lowest in the cell. Where hops were searched, it then settled, step by step, into any lower minimum that it reaches with its charge kept, either over less than 0.2 eV or, if that minimum is no hop away, by a way no higher than its lowest hop. The film wasn't annealed about it. At −2 the added O is an oxide ion like the rest, and is taken to be the one that is left over when all O are matched to the perfect film's sites by the least movement. At 0 two O are bonded, as a peroxide. The first starts lay within about 3.5 Å of the chosen O, and were followed wherever they relaxed to. The charge −1, which has one hole within 4.2 Å of the added O, was searched from their forms. A single hole counts as trapped if two atoms have at least 0.45 of its spin in r²SCAN, by Hirshfeld's moments. r²SCAN tends to spread a hole, and to distort the film too little about it. It may find none where a hybrid would, and the hybrids' single points may bind one too weakly. That, or a missed form, would make the correlation energy U too low. So a hole was also relaxed in HSE06 directly, with the metals pushed back from one O near the defect, and the spin set there. It began from r²SCAN's lowest minimum, or from the form with no hole, and r²SCAN's starts may include its result. In \"HSE06, relaxed\", levels and comparisons between sites take the lower of the two forms, unless that hole went over 4.2 Å away. Where it's over 0.1 eV the lower, those comparisons leave out the other methods' values that involve this charge, as a film's means always do. They leave out those values in every method where HSE06's hole didn't stay at the defect, and r²SCAN's lies over 0.2 eV above one that spread or went elsewhere. A hop moves the defect by over 1.5 Å, or changes which anions are bonded to each other. It keeps its charge all the way, and in r²SCAN has a barrier back of at least 0.15 eV. Ways on which the charge leaves for a band weren't aimed at, and don't count. An oxide ion often moves by pushing on the next, so any O within 3 Å of it may make that move. But where the spare's own place moves no more than 1.5 Å, it's called a rearrangement, and isn't ranked among the ion's hops. A peroxide's paths were searched without spin, so a lower one on which its two holes part would be missed. A hop's barrier is r²SCAN's highest saddle over the start, with no zero-point energy or correction for images. Where it has several, those within 0.1 eV of that one were tested too, and some lower ones, as where its prefactor is large. So was every saddle at which a peroxide's bond is over 1.6 Å long, or shared with a third O, as the hybrids raise those. Its rate adds the waiting time over any of them that lengthens the wait by a quarter or more in some method. An untested one may still be the slowest. A rate is along that one way, and counts no time in any minimum but the start. A hop's end may fall further. A single hop may be undone, so these aren't the activation energies of diffusion. Climbing-image nudged elastic bands (NEBs) ran towards the likeliest neighbouring minima. A saddle was sought at each hump, and any that converged was relaxed down both sides, until saddles, or NEBs with no hump, joined the two ends, or a few rounds had run. The lowest hops found are given, with each sort of end in turn. Rates are from harmonic transition-state theory with quantum modes and no thermal expansion, times Skodje and Truhlar's tunnelling factor for a parabolic barrier. A prefactor is one saddle's rate divided by exp(−barrier/kT), so it includes the zero-point energy, which the barrier leaves out. Every method's rate has r²SCAN's prefactor, in which any other mode within 15 cm⁻¹ of zero counts as 15. The modes are the whole cell's, at the lower cutoff. Structures and charges are r²SCAN's. A way that was still unjoined after a few rounds of NEBs was dropped, unless those put it under every joined hop, in which case more were run. In, Ga and Zn count as bonded to O, F or N within 2.65, 2.35 and 2.5 Å, and to Cl within 0.35 more. Two anions are bonded within 2.1 Å, or 2.3 with Cl. A metal's count of O leaves out an added O₂. Its bond to O is broken or made if it passes that length by 0.15 Å on both sides.", "film's_making": "The film is modelled by 8 cubic, periodic and stoichiometric cells of 168 atoms, with no surface and no hydrogen of their own. A learned potential cooled each from a melt, at 10 K/ps from 1,900 to 700 K, at no pressure. r²SCAN relaxed the cells to zero pressure, though a cube keeps a shear stress of about 1 GPa, and aged them: it put a vacancy (neutral, and +2) or a proton at each O, or a hydride beside each metal atom, relaxed, undid that and relaxed again, and kept any form that was over 0.04 eV lower with no O–O or metal–metal bond. A wider search can still find lower ones. A sputtered or ALD film isn't made so, and its structure may differ.", "known_errors": "At 14 sites of seven such defects in two compositions, r²SCAN's search was repeated with about twice the starts and paths. Two, of F and Cl in an O's place, found lower starts and hadn't ended. Of the others' 14 lowest barriers, eight stayed within 0.05 eV, and six fell, by 3 to 23%, so a lower hop is often missed. Converged again in cells four times as large, in r²SCAN at the lower cutoff, 13 barriers moved by 0.06 eV (root mean square; 4% of their mean), and one of them by about 20%. Another, which moves 26 atoms, didn't converge there. At the same structures, 94 r²SCAN barriers, none of them O₂'s, differed in VASP by 0.05 eV (root mean square; 4% of their mean), and the oxide ion's by 9%. Against the RPA at the same structures, 131 barriers of F, Cl, N₂ and the oxide ion differed by 8% in r²SCAN, 4% in HSE06, 5% in DD-PBE0 and 14% in HISS (root mean squares, over their mean of 1.3 eV). But 31 of a peroxide were on average 5% under the RPA's in r²SCAN, and 28% over it in HSE06, 33% in DD-PBE0 and 55% in HISS. These defects' prefactors weren't tested, and nor was the harmonic approximation.", "lab_check": "We know of no measured barrier or rate that is surely this defect's, so these values are unchecked.", "cell": {"atoms": "In12 Ga36 Zn24 O96", "side_Å": 12.93, "film's_density_g/cm³": 5.48}, "site": "cell 7, site 104, an O that was chosen at random, apart from its cell's others", "charges": [{"charge": "−2", "start": {"it_is": "an oxide ion", "its_anions": [{"atom": "O", "its_metals_(and_how_many_O_each_has)": "Ga at 1.86 Å (4 O), Ga at 2.02 Å (5 O), In at 2.16 Å (5 O)", "Bader_charge_e": -1.34}]}, "other_charges'_lowest_forms,_with_electrons_at_the_conduction_edge": {"0": {"away_Å": 5.5, "over_this_start,_with_that_move_but_no_barrier_eV": {"r²SCAN": 2.23, "HSE06": 2.62, "DD-PBE0": 3.59, "HISS": 3.46, "HSE06, relaxed": 2.65}}, "−1": {"away_Å": 0.6, "over_this_start,_with_that_move_but_no_barrier_eV": {"r²SCAN": 1.16, "HSE06": 1.54, "DD-PBE0": 2.01, "HISS": 1.92, "HSE06, relaxed": 1.55}}}, "search": "22 relaxations at neighbouring places, 15 NEBs and 15 saddles, some of which may be the same", "hops": [{"hop": "the spare oxide ion moves on", "the_spare's_place_moves,_whichever_O_takes_it,_by_Å": 3.43, "saddles_on_the_way": 1, "film's_change": {"furthest_move": "O by 1.69 Å", "move_over_0.5_Å": "4 O and 1 Ga", "bonds_broken": "1 In–O and 1 Zn–O", "bonds_made": "2 Ga–O and 2 Zn–O"}, "saddle": {"its_unstable_mode_moves_most": "O", "moving_O's_metals": "Ga at 1.93 Å (5 O), Ga at 2.00 Å (5 O), Zn at 2.00 Å (4 O)", "atoms_within_3.5_Å_of_the_moving_O_xyz": "O 0.00 0.00 0.00; Ga 1.23 -1.48 -0.20; Ga -0.83 1.80 -0.25; Zn -1.24 -0.77 1.37; O -2.33 0.62 -0.53; Ga -1.68 -0.74 -1.70; O 0.22 -2.27 1.24; O 1.60 -1.03 -2.00; O 0.43 2.39 -1.51; O -0.28 2.79 1.20; O 2.95 -0.86 0.22; O -1.17 -2.53 -1.34; O -0.45 -0.09 3.08; In 0.41 1.74 2.74; In 3.05 0.48 -1.47; O -0.82 -0.25 -3.33", "imaginary_wavenumber_cm⁻¹": 135}, "end": {"it_is": "an oxide ion", "its_anions": [{"atom": "O", "its_metals_(and_how_many_O_each_has)": "Ga at 1.85 Å (5 O), Zn at 2.08 Å (5 O), Ga at 2.12 Å (5 O), Ga at 2.24 Å (5 O)", "Bader_charge_e": -1.33}]}, "end_over_the_start_eV": {"r²SCAN": 0.69, "HSE06": 0.72, "DD-PBE0": 0.75, "HISS": 0.88}, "barrier_eV": {"r²SCAN": 0.88, "HSE06": 0.92, "DD-PBE0": 0.96, "HISS": 1.11, "HSE06, relaxed": 0.92}, "barrier's_range_across_methods": {"eV": 0.23, "percent_of_their_mean": 24}, "zero-point_change_eV": -0.05, "rates": {"100 °C": {"prefactor_THz": 110.0, "log10_of_the_rate_per_second": {"r²SCAN": 2.2, "HSE06": 1.6, "DD-PBE0": 1.1, "HISS": -0.9, "HSE06, relaxed": 1.6}, "range_in_decades": 3.1}, "250 °C": {"prefactor_THz": 89.0, "log10_of_the_rate_per_second": {"r²SCAN": 5.5, "HSE06": 5.1, "DD-PBE0": 4.7, "HISS": 3.3, "HSE06, relaxed": 5.1}, "range_in_decades": 2.2}, "400 °C": {"prefactor_THz": 82.0, "log10_of_the_rate_per_second": {"r²SCAN": 7.4, "HSE06": 7.0, "DD-PBE0": 6.7, "HISS": 5.6, "HSE06, relaxed": 7.0}, "range_in_decades": 1.7}}, "notes": ["At the end, relaxing in HSE06 led to another structure, with a move of 0.9 Å, so that has no value."]}, {"hop": "the spare oxide ion moves on", "the_spare's_place_moves,_whichever_O_takes_it,_by_Å": 6.47, "saddles_on_the_way": 1, "film's_change": {"furthest_move": "O by 2.20 Å", "move_over_0.5_Å": "3 O and 1 Ga", "bonds_broken": "2 In–O and 2 Ga–O", "bonds_made": "1 In–O and 4 Ga–O"}, "saddle": {"its_unstable_mode_moves_most": "O", "moving_O's_metals": "Ga at 1.95 Å (5 O), In at 2.08 Å (6 O)", "atoms_within_3.5_Å_of_the_moving_O_xyz": "O 0.00 0.00 0.00; Ga -0.51 -1.77 -0.64; In 0.51 0.70 -1.89; Ga 1.93 -1.17 1.17; O 1.03 -2.37 0.19; O -0.57 -1.13 -2.41; Ga 1.88 2.11 0.70; In -1.51 1.56 2.02; O 0.73 -1.23 2.62; O 2.47 0.58 1.58; O 1.48 2.37 -1.09; O -1.91 -2.27 0.55; O 0.48 1.98 2.34; Zn -1.12 -1.78 2.34; O -1.31 2.12 -2.00; O -3.26 0.05 -0.88; O -2.46 -0.20 2.41; Ga -2.79 1.82 -0.91", "imaginary_wavenumber_cm⁻¹": 117}, "end": {"it_is": "an oxide ion", "its_anions": [{"atom": "O", "its_metals_(and_how_many_O_each_has)": "Ga at 1.83 Å (4 O), Ga at 1.97 Å (5 O), Ga at 2.01 Å (6 O)", "Bader_charge_e": -1.32}]}, "end_over_the_start_eV": {"r²SCAN": 0.44, "HSE06": 0.42, "DD-PBE0": 0.43, "HISS": 0.47, "HSE06, relaxed": 0.41}, "barrier_eV": {"r²SCAN": 0.97, "HSE06": 0.98, "DD-PBE0": 1.0, "HISS": 1.05, "HSE06, relaxed": 0.98}, "barrier's_range_across_methods": {"eV": 0.09, "percent_of_their_mean": 9}, "zero-point_change_eV": 0.0, "rates": {"100 °C": {"prefactor_THz": 13.0, "log10_of_the_rate_per_second": {"r²SCAN": 0.1, "HSE06": -0.2, "DD-PBE0": -0.4, "HISS": -1.1, "HSE06, relaxed": -0.2}, "range_in_decades": 1.2}, "250 °C": {"prefactor_THz": 14.0, "log10_of_the_rate_per_second": {"r²SCAN": 3.8, "HSE06": 3.7, "DD-PBE0": 3.5, "HISS": 3.0, "HSE06, relaxed": 3.7}, "range_in_decades": 0.8}, "400 °C": {"prefactor_THz": 14.0, "log10_of_the_rate_per_second": {"r²SCAN": 5.9, "HSE06": 5.8, "DD-PBE0": 5.7, "HISS": 5.3, "HSE06, relaxed": 5.8}, "range_in_decades": 0.6}}}], "barriers_of_the_other_hops_that_were_found,_in_r²SCAN_at_the_lower_cutoff_eV": [1.06, 1.2, 1.81, 2.31]}, {"charge": "0", "start": {"it_is": "a peroxide ion", "bonds": ["O–O at 1.504 Å"], "its_anions": [{"atom": "O", "its_metals_(and_how_many_O_each_has)": "Ga at 1.88 Å (4 O), Zn at 2.08 Å (4 O)", "Bader_charge_e": -0.73}, {"atom": "O", "its_metals_(and_how_many_O_each_has)": "Ga at 1.84 Å (4 O)", "Bader_charge_e": -0.68}]}, "other_charges'_lowest_forms,_with_electrons_at_the_conduction_edge": {"−1": {"away_Å": 6.1, "over_this_start,_with_that_move_but_no_barrier_eV": {"r²SCAN": -1.07, "HSE06": -1.08, "DD-PBE0": -1.58, "HISS": -1.54, "HSE06, relaxed": -1.11}}, "−2": {"away_Å": 5.5, "over_this_start,_with_that_move_but_no_barrier_eV": {"r²SCAN": -2.23, "HSE06": -2.62, "DD-PBE0": -3.59, "HISS": -3.46, "HSE06, relaxed": -2.65}}}, "search": "36 relaxations at neighbouring places, 10 NEBs and 11 saddles, some of which may be the same", "hops": [{"hop": "the O–O bond passes to another pair of O", "saddles_on_the_way": 1, "film's_change": {"furthest_move": "O by 2.52 Å", "move_over_0.5_Å": "3 O and 1 In", "bonds_broken": "1 In–O and 1 Ga–O", "bonds_made": "2 In–O and 1 Zn–O"}, "saddle": {"its_unstable_mode_moves_most": "O", "bonds": ["O–O at 1.988 Å", "O–O at 1.905 Å"], "its_anions": [{"atom": "O", "its_metals_(and_how_many_O_each_has)": "Zn at 2.01 Å (5 O), Ga at 2.02 Å (5 O), In at 2.11 Å (5 O), Zn at 2.39 Å (5 O)", "Bader_charge_e": -1.08}, {"atom": "O", "its_metals_(and_how_many_O_each_has)": "Zn at 1.94 Å (5 O), Zn at 2.18 Å (5 O), In at 2.45 Å (5 O)", "Bader_charge_e": -0.66}, {"atom": "O", "its_metals_(and_how_many_O_each_has)": "Ga at 1.87 Å (4 O), Ga at 1.91 Å (4 O), Zn at 2.27 Å (5 O)", "Bader_charge_e": -1.04}], "moving_O's_metals": "Zn at 1.94 Å (5 O), Zn at 2.18 Å (5 O), In at 2.45 Å (5 O)", "atoms_within_3.5_Å_of_the_moving_O_xyz": "O 0.00 0.00 0.00; O 1.78 0.39 0.54; Zn -1.26 0.53 1.38; O -1.65 -1.06 -0.36; Zn 1.50 -0.83 -1.35; In -1.36 0.20 -2.03; O 0.83 -2.47 -0.63; O -0.17 -0.66 2.59; Zn -0.79 -2.67 0.47; O 0.57 0.23 -2.78; Ga 1.62 -0.21 2.35; O -2.03 1.98 -1.26; Ga 2.36 2.06 -0.07; O -3.18 0.72 1.00", "imaginary_wavenumber_cm⁻¹": 337}, "end": {"it_is": "a peroxide ion", "bonds": ["O–O at 1.467 Å"], "its_anions": [{"atom": "O", "its_metals_(and_how_many_O_each_has)": "Zn at 1.95 Å (5 O), Ga at 2.00 Å (5 O)", "Bader_charge_e": -0.71}, {"atom": "O", "its_metals_(and_how_many_O_each_has)": "Zn at 1.99 Å (4 O), In at 2.18 Å (5 O), Zn at 2.34 Å (5 O)", "Bader_charge_e": -0.69}]}, "end_over_the_start_eV": {"r²SCAN": -0.06, "HSE06": -0.03, "DD-PBE0": -0.03, "HISS": -0.04, "HSE06, relaxed": -0.02}, "barrier_eV": {"r²SCAN": 1.12, "HSE06": 1.51, "DD-PBE0": 1.59, "HISS": 1.77, "HSE06, relaxed": 1.51}, "barrier's_range_across_methods": {"eV": 0.65, "percent_of_their_mean": 43}, "zero-point_change_eV": -0.03, "rates": {"100 °C": {"prefactor_THz": 5.1, "log10_of_the_rate_per_second": {"r²SCAN": -2.4, "HSE06": -7.7, "DD-PBE0": -8.8, "HISS": -11.2, "HSE06, relaxed": -7.7}, "range_in_decades": 8.8}, "250 °C": {"prefactor_THz": 4.3, "log10_of_the_rate_per_second": {"r²SCAN": 1.9, "HSE06": -1.9, "DD-PBE0": -2.7, "HISS": -4.4, "HSE06, relaxed": -1.9}, "range_in_decades": 6.3}, "400 °C": {"prefactor_THz": 4.0, "log10_of_the_rate_per_second": {"r²SCAN": 4.2, "HSE06": 1.3, "DD-PBE0": 0.7, "HISS": -0.6, "HSE06, relaxed": 1.3}, "range_in_decades": 4.9}}}], "barriers_of_the_other_hops_that_were_found,_in_r²SCAN_at_the_lower_cutoff_eV": [1.23, 1.28, 1.33, 1.46, 1.53, 1.61, 1.68], "notes": ["In r²SCAN, HSE06, DD-PBE0, HISS and relaxed HSE06, another charge's lowest form lies under the top of every hop that was found, so it may sooner change its charge in a film that has free electrons. Doing so in place may take more."]}], "note_on_the_runs": "A run of rough relaxations has up to four, with the time of all and the steps of the longest.", "run_times": ["rough r²SCAN relaxations of a search, in our DFT code, 15 runs (169 atoms): 239 to 3,160 s each on 4 vCPUs (AMD EPYC, AMD EPYC 9755, Intel Xeon).", "rough r²SCAN bands, with their saddles and descents, in our DFT code, 25 runs (169 atoms): 258 to 3,039 s each on 4 vCPUs (AMD EPYC, AMD EPYC 9755, Intel Xeon).", "r²SCAN saddle search and single point, in our DFT code, 3 runs (169 atoms): 302 to 566 s each on 8 vCPUs (AMD EPYC 9755).", "single points in HSE06, DD-PBE0, HISS, with the search for lower states, in our DFT code, 6 runs (169 atoms): 39 to 85 s each on one H100.", "HSE06 saddle search and single point, in our DFT code, 3 runs (169 atoms): 27 to 42 s each on one H100.", "r²SCAN relaxation and single point, in our DFT code, 3 runs (169 atoms): 219 to 417 s each on 8 vCPUs (AMD EPYC 9755).", "HSE06 relaxation and single point, in our DFT code, 3 runs (169 atoms): 21 to 33 s each on one H100.", "the whole cell's rough r²SCAN force constants, by finite differences, in our DFT code, 5 runs (169 atoms): 185 to 208 s each on one H100."]}